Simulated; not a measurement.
{"film": "amorphous In–Sc oxide (In:Sc = 5:1)", "defect": "an oxygen vacancy", "series": "Oxygen vacancies in amorphous In–Sc oxide (In:Sc = 5:1), from site to site", "method": "Plane-wave PAW DFT in our DFT code, at the one k-point (¼, ¼, ¼) and at the film's own fixed lattice. r²SCAN found the structures, with the middle of a smooth cutoff at 330 eV in the searches and then at 540 eV. HSE06, DD-PBE0 and HISS are single points at those structures, at 510 eV. DD-PBE0 has 1/ε∞ = 0.246 of exact exchange, by the film's calculated ε∞, and HISS is a double range-separated hybrid. An even number of electrons was relaxed without spin, and then tested for a lower magnetic state in r²SCAN, but in the hybrids only at saddles with a narrow gap. \"HSE06, relaxed\" is no single point, but has each structure converged again in HSE06. At each charge DFT relaxed starting structures about the site, and for a full shell that stayed there a learned potential proposed more. The lowest form at the site was taken, which needn't be the lowest in the cell. Where hops were searched, it then settled, step by step, into any lower minimum that it reaches with its electrons kept, either over less than 0.2 eV or, if that minimum is no hop away, by a way no higher than its lowest hop. Values are for the settled form unless they say otherwise. A vacancy lies at that O site of the perfect film which is left over when all O are matched to those by the least movement, so it can move while trapped electrons stay on some of the same metals. An ionised one often settles at another site, and its main level then includes that move. Annealing, which wasn't done, would let an ionised one find lower sites and the glass close up further about it, and so raise its levels. Where no other start held two electrons, some moved metals or an O by 1 to 3 Å to make room for them, and how fast such a form arises is unknown. A hop moves an O or H by over 1.5 Å to another site, or changes what an H is bonded to. It keeps any trapped electrons at every minimum and saddle on its way, and in r²SCAN has a barrier back of at least 0.15 eV. Its barrier is r²SCAN's highest saddle over the start, with no zero-point energy or correction for images. Where it has several, those within 0.1 eV of that one were tested too, and some lower ones, as where its prefactor is large. Its rate adds the waiting time over any of them that lengthens the wait by a quarter or more in some method. An untested one may still be the slowest. A rate is along that one way, and counts no time in any minimum but the start. A hop's end may fall further. A single hop may be undone, so these aren't the activation energies of diffusion. Climbing-image nudged elastic bands (NEBs) ran towards the likeliest neighbouring minima. A saddle was sought at each hump, and any that converged was relaxed down both sides, until saddles, or NEBs with no hump, joined the two ends, or a few rounds had run. The lowest hops found are given, with each sort of end in turn. Rates are from harmonic transition-state theory with quantum modes and no thermal expansion, times Skodje and Truhlar's tunnelling factor for a parabolic barrier. A prefactor is one saddle's rate divided by exp(−barrier/kT), so it includes the zero-point energy, which the barrier leaves out. Every method's rate has r²SCAN's prefactor, in which any other mode within 15 cm⁻¹ of zero counts as 15. The modes are the whole cell's, at the lower cutoff. Structures and charges are r²SCAN's. A metal counts as bonded to O and to H within 2.65 and 2.45 Å for In and 2.7 and 2.5 Å for Sc. A bond to O is broken or made if it passes that by 0.15 Å on both sides. Coordinates are in Å from the O, the vacant site, the H or the middle of two H.", "film's_making": "The film is modelled by 6 cubic and periodic cells of 150 atoms, with no surface and no hydrogen of their own. They're fully oxidised (In at +3, Sc at +3), so no cation dopes them, and they have no carriers. A learned potential cooled each from a melt, at 30 K/ps from 1,900 to 700 K, at no pressure. Its cations began mixed at random, and cells so small can't show whether they would separate. 2 more of this film's cells were dropped for beginning to crystallise. r²SCAN relaxed the cells to zero pressure, though a cube keeps a shear stress, mostly of 1 to 2 GPa, and aged them: it put a vacancy (neutral, and +2) or a proton at each O, or a hydride beside each metal atom, relaxed, undid that and relaxed again, and kept forms that were over 0.04 eV lower with no O–O or metal–metal bond. A wider search can still find lower ones. A sputtered or ALD film isn't made so, and its structure may differ.", "known_errors": "A random sample of defects was repeated, across some tens of amorphous oxides of In or Sn with various other cations. At the same structures, 55 r²SCAN barriers differed in VASP by 0.04 eV (root mean square; 5% of their mean). Against the RPA at the same structures, 227 barriers differed by 14% of their mean in r²SCAN, 8% in HSE06, 7% in DD-PBE0 and 18% in HISS (root mean squares). On average r²SCAN's were 7% lower, and HISS's 7% higher. The following tests are of the same methods in amorphous In–Ga–Zn oxides, and not in this film. At 34 sites r²SCAN's search was repeated with twice the effort and another seed. Of their 50 lowest barriers, 37 stayed within 0.05 eV. The rest moved by a median of 24%, and three several-fold, mostly as the defect began in another form. At the full cutoff and with opposite finite differences, 12 hops' r²SCAN prefactors moved by 0.08 of a decade (root mean square; 20%), but the harmonic approximation itself wasn't tested. Converged again in cells eight times as large, in r²SCAN at the lower cutoff, 61 barriers moved by 0.10 eV (root mean square; 12% of their mean), and most where the defect rearranges the film widely. Nine more had saddles whose filled level lay over r²SCAN's conduction edge or within 0.3 eV of it, and at least four of those ionised. Even with their electrons kept at the defect, the nine fell by 25% on average (17% in HSE06 at those structures), and two by over 75%. ", "lab_check": "Nothing that this method gives for defects in this film has been checked against measurements. Against six measured amorphous oxides with Sn or Mg, HSE06's gaps were on average 31% too narrow, and HISS's and DD-PBE0's 12 and 15% off (root mean squares). What follows is of the same method in oxides of In, Ga and Zn alone. We found no measured barrier or rate that is known to be this defect's, so these values are unchecked. Models of films' anneals and transistors' drift that were built on like calculations have missed their tests against measurements.", "cell": {"atoms": "In50 Sc10 O90", "side_Å": 12.51, "film's_density_g/cm³": 6.45}, "site": "cell 2, site 81 (In3), an O that was chosen at random, apart from its cell's others, but its defect then led to a lower form of the cell, in which it needn't be a typical one", "charges": [{"charge": "+2", "start": {"vacant_O_site_in_the_perfect_film": {"its_metals_(and_how_many_O_each_has)": "In at 2.11 Å (6 O), In at 2.14 Å (6 O), In at 2.18 Å (6 O)", "Bader_charge_e": -1.28, "electron's_potential_energy_over_the_mean_at_O_eV": 0.54}}, "search": "13 relaxations at neighbouring places, 23 NEBs and 31 saddles", "hops": [{"hop": "the vacancy moves", "saddles_on_the_way": 1, "film's_change": {"furthest_move": "O by 2.41 Å", "move_over_0.5_Å": "7 O and 4 In", "bonds_broken": "7 In–O", "bonds_made": "9 In–O"}, "saddle": {"its_unstable_mode_moves_most": "O", "moving_O's_metals": "In at 2.01 Å (5 O), In at 2.06 Å (5 O)", "atoms_within_3.5_Å_of_the_moving_O_xyz": "O 0.00 0.00 0.00; In -1.44 -1.34 -0.41; In 0.78 1.61 -1.01; O 0.68 2.37 1.00; O -2.38 -0.47 1.42; In -2.25 1.65 0.73; In 1.70 -1.22 2.12; O 1.33 0.90 -2.90; O 1.72 -2.82 0.63; O -1.29 -1.80 -2.58; O -0.18 -1.73 3.01", "imaginary_wavenumber_cm⁻¹": 126}, "end": {"metals_about_the_emptied_site": "In3Sc"}, "end_over_the_start_eV": {"r²SCAN": -0.38, "HSE06": -0.37, "DD-PBE0": -0.37, "HISS": -0.36, "HSE06, relaxed": -0.39}, "barrier_eV": {"r²SCAN": 0.86, "HSE06": 0.94, "DD-PBE0": 0.94, "HISS": 1.06, "HSE06, relaxed": 0.94}, "barrier's_range_across_methods": {"eV": 0.2, "percent_of_their_mean": 21}, "zero-point_change_eV": -0.01, "rates": {"100 °C": {"prefactor_THz": 1.6, "log10_of_the_rate_per_second": {"r²SCAN": 0.6, "HSE06": -0.5, "DD-PBE0": -0.5, "HISS": -2.1, "HSE06, relaxed": -0.5}, "range_in_decades": 2.7}, "250 °C": {"prefactor_THz": 1.5, "log10_of_the_rate_per_second": {"r²SCAN": 3.9, "HSE06": 3.1, "DD-PBE0": 3.1, "HISS": 2.0, "HSE06, relaxed": 3.1}, "range_in_decades": 1.9}, "400 °C": {"prefactor_THz": 1.5, "log10_of_the_rate_per_second": {"r²SCAN": 5.8, "HSE06": 5.1, "DD-PBE0": 5.1, "HISS": 4.3, "HSE06, relaxed": 5.1}, "range_in_decades": 1.5}}}, {"hop": "the vacancy moves", "saddles_on_the_way": 3, "at_the_highest": "a rearrangement on the way", "film's_change": {"furthest_move": "O by 3.45 Å", "move_over_0.5_Å": "12 O and 1 In", "bonds_broken": "5 In–O and 1 Sc–O", "bonds_made": "11 In–O and 1 Sc–O"}, "saddle": {"its_unstable_mode_moves_most": "O", "moving_O's_metals": "In at 2.08 Å (5 O), In at 2.08 Å (6 O)", "atoms_within_3.5_Å_of_the_moving_O_xyz": "O 0.00 0.00 0.00; In -0.06 2.07 -0.21; In -1.99 -0.57 0.17; O -2.17 1.74 -0.34; O 1.16 -2.37 1.36; O 1.25 -1.18 -2.47; O 0.21 2.46 1.81; O 2.81 1.28 -0.26; O -2.04 -1.49 -1.88; In 1.15 -0.80 2.87; In 1.69 -2.67 -0.85; In -0.61 -0.70 -3.23", "imaginary_wavenumber_cm⁻¹": 75}, "end": {"metals_about_the_emptied_site": "In3Sc"}, "end_over_the_start_eV": {"r²SCAN": 0.51, "HSE06": 0.74, "DD-PBE0": 0.73, "HISS": 0.99, "HSE06, relaxed": 0.73}, "barrier_eV": {"r²SCAN": 0.87, "HSE06": 1.07, "DD-PBE0": 1.06, "HISS": 1.31, "HSE06, relaxed": 1.05}, "barrier's_range_across_methods": {"eV": 0.44, "percent_of_their_mean": 41}, "zero-point_change_eV": -0.05, "rates": {"100 °C": {"prefactor_THz": 10.0, "log10_of_the_rate_per_second": {"r²SCAN": 1.2, "HSE06": -1.4, "DD-PBE0": -1.3, "HISS": -4.7, "HSE06, relaxed": -1.2}, "range_in_decades": 5.9}, "250 °C": {"prefactor_THz": 8.1, "log10_of_the_rate_per_second": {"r²SCAN": 4.5, "HSE06": 2.6, "DD-PBE0": 2.7, "HISS": 0.3, "HSE06, relaxed": 2.8}, "range_in_decades": 4.2}, "400 °C": {"prefactor_THz": 7.3, "log10_of_the_rate_per_second": {"r²SCAN": 6.3, "HSE06": 4.9, "DD-PBE0": 4.9, "HISS": 3.1, "HSE06, relaxed": 5.0}, "range_in_decades": 3.3}}}, {"hop": "the vacancy moves", "saddles_on_the_way": 2, "film's_change": {"furthest_move": "O by 3.36 Å", "move_over_0.5_Å": "10 O and 1 In", "bonds_broken": "5 In–O and 2 Sc–O", "bonds_made": "11 In–O and 1 Sc–O"}, "saddle": {"its_unstable_mode_moves_most": "O", "moving_O's_metals": "In at 2.12 Å (6 O), In at 2.14 Å (6 O)", "atoms_within_3.5_Å_of_the_moving_O_xyz": "O 0.00 0.00 0.00; In 0.14 -0.79 1.96; In -0.87 1.75 -0.87; O 0.15 -2.67 0.63; In 2.89 -0.25 0.12; O 2.21 0.23 1.96; O -0.90 2.64 1.05; O -0.32 1.17 -2.84; O 2.42 -1.03 -1.67; In 0.72 -2.68 -1.53; In -3.09 -0.81 -0.48; O -2.93 1.29 -0.95", "imaginary_wavenumber_cm⁻¹": 133}, "end": {"metals_about_the_emptied_site": "In4"}, "end_over_the_start_eV": {"r²SCAN": 0.13, "HSE06": 0.36, "DD-PBE0": 0.35, "HISS": 0.59}, "barrier_eV": {"r²SCAN": 0.98, "HSE06": 1.19, "DD-PBE0": 1.18, "HISS": 1.42, "HSE06, relaxed": 1.14}, "barrier's_range_across_methods": {"eV": 0.45, "percent_of_their_mean": 38}, "zero-point_change_eV": -0.05, "rates": {"100 °C": {"prefactor_THz": 7.5, "log10_of_the_rate_per_second": {"r²SCAN": -0.3, "HSE06": -3.1, "DD-PBE0": -3.1, "HISS": -6.4, "HSE06, relaxed": -2.5}, "range_in_decades": 6.0}, "250 °C": {"prefactor_THz": 6.3, "log10_of_the_rate_per_second": {"r²SCAN": 3.4, "HSE06": 1.4, "DD-PBE0": 1.4, "HISS": -0.9, "HSE06, relaxed": 1.8}, "range_in_decades": 4.3}, "400 °C": {"prefactor_THz": 5.8, "log10_of_the_rate_per_second": {"r²SCAN": 5.5, "HSE06": 3.9, "DD-PBE0": 3.9, "HISS": 2.1, "HSE06, relaxed": 4.2}, "range_in_decades": 3.3}}, "notes": ["At the end, relaxing in HSE06 led to another structure, with a move of 0.6 Å, so that has no value."]}]}, {"charge": "0", "start": {"vacant_O_site_in_the_perfect_film": {"its_metals_(and_how_many_O_each_has)": "In at 2.11 Å (6 O), In at 2.14 Å (6 O), In at 2.18 Å (6 O)", "Bader_charge_e": -1.28, "electron's_potential_energy_over_the_mean_at_O_eV": 0.54}, "trapped_electrons": {"of_the_highest_filled_level": "In with 4 O has 18% (and gains 0.63 e), In with 3 O has 17% (and gains 0.57 e)", "closest_of_those_metals": "In–In at 2.78 Å, against 3.27 in the perfect film"}}, "search": "14 relaxations at neighbouring places, 15 NEBs and 22 saddles, after pooling with another search in this cell", "ionising": "It can give electrons to the conduction band. In r²SCAN the lowest such way found has its top 0.75 eV over the start. That is only an upper bound, and has no rate, since the band lies well over its true edge at this k-point. That way is lower than any hop that was found at this charge, so in r²SCAN it would probably ionise first.", "hops": [{"hop": "the vacancy moves", "saddles_on_the_way": 3, "film's_change": {"furthest_move": "O by 3.21 Å", "move_over_0.5_Å": "10 O and 2 In", "bonds_broken": "7 In–O", "bonds_made": "7 In–O and 2 Sc–O"}, "saddle": {"its_unstable_mode_moves_most": "O", "moving_O's_metals": "In at 2.11 Å (4 O), In at 2.30 Å (6 O), In at 2.32 Å (4 O), In at 2.46 Å (5 O)", "atoms_within_3.5_Å_of_the_moving_O_xyz": "O 0.00 0.00 0.00; In -0.27 -1.40 -1.55; In 1.84 -0.73 1.16; In 0.78 1.40 -1.67; In -1.24 0.07 2.12; O 0.18 -1.47 2.37; O 1.21 2.58 -0.06; O -1.06 2.13 1.82; O 1.50 -2.75 0.35; In -2.39 2.14 -0.75; O 1.79 0.80 2.71; O -1.00 2.36 -2.20; O -1.38 -3.00 -0.97; Sc 0.91 2.70 2.01", "imaginary_wavenumber_cm⁻¹": 152}, "end": {"trapped_electrons": {"of_the_highest_filled_level": "In with 4 O has 24% (and gains 0.71 e), In with 5 O has 11% (and gains 0.30 e)", "closest_of_those_metals": "In–In at 3.00 Å, against 3.50 in the perfect film"}, "metals_about_the_emptied_site": "In4"}, "end_over_the_start_eV": {"r²SCAN": 0.85, "HSE06": 0.79, "DD-PBE0": 0.8, "HISS": 0.73, "HSE06, relaxed": 0.81}, "barrier_eV": {"r²SCAN": 1.85, "HSE06": 1.91, "DD-PBE0": 1.97, "HISS": 2.17, "HSE06, relaxed": 1.95}, "barrier's_range_across_methods": {"eV": 0.32, "percent_of_their_mean": 16}, "zero-point_change_eV": 0.01, "rates": {"100 °C": {"prefactor_THz": 3.7, "log10_of_the_rate_per_second": {"DD-PBE0": -14.0, "HISS": -16.7}, "range_in_decades": 2.7}, "250 °C": {"prefactor_THz": 4.2, "log10_of_the_rate_per_second": {"DD-PBE0": -6.3, "HISS": -8.3}, "range_in_decades": 1.9}, "400 °C": {"prefactor_THz": 4.3, "log10_of_the_rate_per_second": {"DD-PBE0": -2.1, "HISS": -3.6}, "range_in_decades": 1.5}}, "notes": ["At the saddle, in r²SCAN, HSE06 and relaxed HSE06, the highest filled level lies over the conduction edge or within 0.3 eV of it, so in a larger cell the band may take its electrons."]}], "notes": ["The search went on past any minimum in which its electrons stayed on the same two metals, or in the same lone pair of a Sn, Sb or Ge, and counted that as its own site."]}], "note_on_the_runs": "A run of rough relaxations has up to four, with the time of all and the steps of the longest.", "run_times": ["rough r²SCAN relaxations of a search, in our DFT code, 16 runs (149 atoms): 147 to 917 s each on 4 vCPUs (AMD EPYC, Intel Xeon).", "rough r²SCAN bands, with their saddles and descents, in our DFT code, 78 runs (149 atoms): 116 to 5,193 s each on 4 vCPUs (AMD EPYC, AMD EPYC 9755, Intel Xeon).", "r²SCAN saddle search and single point, in our DFT code, 5 runs (149 atoms): 280 to 843 s each on 8 vCPUs (AMD EPYC, AMD EPYC 9755, Intel Xeon).", "single points in HSE06, DD-PBE0, HISS, with the search for lower states, in our DFT code, 8 runs (149 atoms): 39 to 112 s each on one H100.", "HSE06 saddle search and single point, in our DFT code, 4 runs (149 atoms): 27 to 51 s each on one H100.", "r²SCAN relaxation and single point, in our DFT code, 4 runs (149 atoms): 253 to 334 s each on 8 vCPUs (AMD EPYC, AMD EPYC 9755).", "HSE06 relaxation and single point, in our DFT code, 4 runs (149 atoms): 20 to 26 s each on one H100.", "the whole cell's rough r²SCAN force constants, by finite differences, in our DFT code, 6 runs (149 atoms): 136 to 156 s each on one H100.", "a rough r²SCAN saddle and its descents, in our DFT code, 3 runs (149 atoms): 287 to 617 s each on 4 vCPUs (AMD EPYC 9755, Intel Xeon)."]}